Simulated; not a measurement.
{"formula": "Fr2ZnF5", "space_group": "P4/mmm", "property": "Bader charges", "method": {"name": "r²SCAN, with Bader's analysis of the density", "program": "our DFT code", "known_error": "In our tests on over 100 crystals, our DFT code's and VASP's mean charges of an element differed by 0.01 e in the median, and by about 0.3 e at most, in perchlorates, where our DFT code's match a calculation with all the electrons."}, "notes": ["Sites are numbered by element in the order of the structure's list, and are given only where an element's atoms differ by 0.05 e or more.", "A Bader charge is not an oxidation state: in a salt it's usually smaller, and in an alloy it also counts how the atoms share the space.", "Our own script averages the atoms' charges, and gives any maximum of the density on a bond between two like atoms of a non-metal or metalloid to those atoms.", "The values leave out spin–orbit coupling.", "The remaining notes are on the crystal's structure and ground state.", "Nearly all the compounds of Fr from which the hull is built are copies of like elements' compounds, so a missing competing phase is likelier than usual.", "By the formula's charges, its anions' p bands have holes, which r²SCAN tends to spread too far. A real crystal would probably trap those, on single anions or between two, and so have a wider gap.", "r²SCAN can choose the wrong magnetic order, or give one to a crystal that really has none."], "caution": "The crystal's structure or ground state is in some doubt; see the notes after the results.", "values": {"mean_charges_e": {"Fr": 0.95, "Zn": 1.72, "F": -0.72}, "charges_of_unlike_sites_e": {"F1": -0.83, "F2": -0.69}, "mean_basin_volumes_Å3": {"Fr": 38.6, "Zn": 7.5, "F": 15.3}}, "structure": {"cell": {"a": 6.537, "c": 4.242}, "sites": [["Fr", "2e", 0, 0.5, 0.5], ["Zn", "1a", 0, 0, 0], ["F", "1b", 0, 0, 0.5], ["F", "4j", 0.2032, 0.2032, 0]], "relaxed_in": "r²SCAN", "starting_structure": "a guess, made by putting other elements into another crystal's structure, with its cell estimated from like compounds, by learned potentials and a fit to DFT's volumes"}, "ground_state": {"method": "r²SCAN", "program": "our DFT code", "energy_above_hull_meV_per_atom": 0, "magnetic_order": "antiferromagnetic", "kind_of_order_is_decided_in_this_method": false}, "notes_on_the_results": {"notes": ["The basins leave out 11% of the cell, where the density is under 0.001 electrons per bohr³.", "The remaining notes are on the crystal's structure and ground state.", "The magnetic order is undecided, since the lowest states are too close to rank with confidence.", "The gap depends on the order: in r²SCAN and on the same k-points, another state, with a net moment of 1.0 μB per formula unit, has no gap."]}, "run_times": {"this_property": ["Our DFT code, r²SCAN single point with Bader charges (16 atoms, 256 k-points, spin-polarised): 28 s on 16 vCPUs (Intel Xeon)."]}}